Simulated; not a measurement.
{"property": "nucleation of a metal on a surface: a small cluster, flat against heaped", "metal": "Ag", "atoms": 2, "substrate": "TiN(111), with a full layer of NH in the places of the next N", "series": ["Ag clusters on TiN(111), with a full layer of NH in the places of the next N, by the number of atoms", "Clusters of 2 atoms on TiN(111), with a full layer of NH in the places of the next N, by the metal", "Clusters of 2 Ag atoms, by the substrate"], "slab": "The slab was cut from the bulk crystal, with 7 atomic layers, of which 4 are Ti. The lowest 3 are held at the bulk's places. A held layer of O covers its back. Its cell has 120 atoms. The full, ordered layer is an idealised ending.", "method": "Plane-wave PAW DFT, with a dipole correction, a 3×3 k-mesh and 0.15 eV of Gaussian smearing, from which the energies are extrapolated to none. r²SCAN+rVV10 (cutoff 570 eV) chose the structures. RPBE (510 eV) and PBEsol (510 eV) relaxed those again wherever they give a value, with no wider search. All are on r²SCAN+rVV10's lattice. In the DFT code each final energy had a search for lower electronic states with collinear spins, which doesn't try every magnetic order. There is no spin–orbit, zero-point or thermal term, and no vibrations were calculated. The free atom is in each method's lowest state, which needn't be the real atom's.", "search": "The learned potentials PET-MAD-S v1.6.0 and PET-OMat-S v1.0.0 (with D3) and a third one relaxed 350 random, grown and altered starts, and any that split or came within 4.3 Å of its periodic image was dropped. r²SCAN+rVV10 at 450 eV on a 2×2 k-mesh shifted off Γ began to relax 15 of their low structures, and went on with 8, of which 4 had the full settings. A potential also chose some of the relaxations' steps, but every structure here ends on DFT's own forces (at most 0.06 eV/Å, or 0.08 in the other relaxed methods).", "definitions": "A cluster is heaped if an atom sits on top of others, or stands over 1.2 Å above one and clearly further from the slab, so an upright one counts. Any other is called flat, and can be tilted, puckered or even three-dimensional. Either may be a saddle. One under which a bond of the slab has parted counts apart, as reacted. Reactions, alloying and defects weren't searched for. But for their difference, the energies are of the lower of flat and heaped, and a positive binding is a gain.", "known_errors": "This method missed our own marks against measurements. In r²SCAN+rVV10, dimers' binding on metals had a median error of 47% (0.09 eV; always guessing the measured median gives 34%), too strong in 6 of 14, with the right sign in 10 of 11 changes over 0.1 eV. Lone atoms' binding, nearly all on metals, had a median error of 26% (0.53 eV; always guessing the measured median gives 15%), too strong in 21 of 26, with the right sign in 48 of 62 changes over 0.1 eV. Whether the flat cluster of six is the lower gave the observed wetting in 50 of 59 pairs, and wrongly said 'wets' in 9 and 'does not wet' in 0, while guessing that metals alone are wetted gets 50. No nitride, silica or passivated face was among these. A search of twice the effort from another seed, on 25 random pairs of this sort, ended over 0.1 eV lower for 8 of 129 structures and as much higher for 1 (by at most 1.2 eV, or 11% of that one's binding against free atoms). It found 6 forms that the first hadn't, and missed 3. With a denser mesh (and a metal one layer thicker) or a wider sheet, the binding per atom of 12 clusters of four against free atoms moved by at most 0.09 eV (2%). Heaped less flat moved by at most 0.11 eV (10% of its mean size), but for one case whose new search missed the lowest heap, by 2.0 eV.", "doubts": ["Some of these results are doubtful; see the notes after them."], "energies_eV": {"heaped less flat, for the whole cluster (positive if flat is lower)": {"r²SCAN+rVV10": -0.3, "RPBE": -0.01, "PBEsol": -0.37}, "binding per atom, against lone adatoms": {"r²SCAN+rVV10": 0.71, "RPBE": 0.5, "PBEsol": 0.67}, "binding of the last atom, against a lone adatom": {"r²SCAN+rVV10": 1.42, "RPBE": 1.0, "PBEsol": 1.33}, "energy per atom over the bulk metal": {"r²SCAN+rVV10": 1.79, "RPBE": 1.18, "PBEsol": 1.71}, "binding per atom, against free atoms": {"r²SCAN+rVV10": 1.39, "RPBE": 0.83, "PBEsol": 1.38}}, "agreement_on_the_sign": {"heaped less flat, for the whole cluster (positive if flat is lower)": "too close to tell, as a value is within 0.05 eV of zero", "binding per atom, against lone adatoms": "all 3 methods agree"}, "changes_of_form": ["Of the flat structures that r²SCAN+rVV10 followed, 3 became heaped. So the one that is given may be barely stable, or a saddle."], "structures_in_r²SCAN+rVV10": {"surface_cell_ang": [[10.35, 0.0], [-5.17, 8.96]], "flat": {"shape": "a line", "raised_atoms": 0, "distances_between_neighbours_ang": [2.57], "each_atom's_nearest_in_the_slab_ang": ["H 2.41, H 2.54, H 2.61", "H 2.41, H 2.56"], "heights_over_the_clean_slab's_highest_atom_but_H_ang": [2.85, 2.98], "largest_move_of_a_slab_atom_but_H_ang": 0.02, "bader_charge_e": -0.07, "atoms'_Hirshfeld_moments_muB": [0.0, 0.0], "moment_of_the_cell_muB": 0.0, "work_function_eV": 3.41, "binding_within_the_cluster_lifted_off_and_frozen_eV": 1.77, "binding_of_that_frozen_cluster_to_the_slab_eV": 0.69, "distance_to_its_periodic_image_ang": 8.1, "atoms_from_its_middle_ang": ["Ag -1.16 0.56 -0.06", "Ag 1.16 -0.56 0.06"], "nearest_slab_atoms_ang": ["H 2.11 0.46 -1.90", "H -0.37 1.91 -1.90", "H -0.40 -1.02 -1.91", "H -3.02 0.44 -1.89", "H 2.14 -2.51 -1.89", "N -0.43 1.94 -2.92", "N 2.16 0.45 -2.92", "N -0.43 -1.05 -2.94", "N -3.01 0.45 -2.91"]}, "heaped": {"shape": "a line", "raised_atoms": 1, "distances_between_neighbours_ang": [2.54], "each_atom's_nearest_in_the_slab_ang": ["H 2.25, H 2.35, H 2.35, N 2.37", "H 3.63"], "heights_over_the_clean_slab's_highest_atom_but_H_ang": [1.97, 4.24], "largest_move_of_a_slab_atom_but_H_ang": 0.06, "bader_charge_e": -0.06, "atoms'_Hirshfeld_moments_muB": [0.0, 0.0], "moment_of_the_cell_muB": 0.0, "work_function_eV": 3.77, "binding_within_the_cluster_lifted_off_and_frozen_eV": 1.78, "binding_of_that_frozen_cluster_to_the_slab_eV": 0.99, "distance_to_its_periodic_image_ang": 9.5, "atoms_from_its_middle_ang": ["Ag -0.29 0.49 -1.14", "Ag 0.29 -0.49 1.14"], "nearest_slab_atoms_ang": ["H -1.27 2.20 -2.21", "H -1.03 -1.53 -2.09", "H 1.83 0.12 -2.09", "N -0.99 1.70 -3.05", "N -0.98 -1.34 -3.10", "N 1.64 0.18 -3.10", "Ti -0.12 0.19 -4.11", "H -3.52 0.19 -2.09", "H 1.59 3.14 -2.09"]}}, "lone_adatom": {"binding_against_the_free_atom_eV": {"r²SCAN+rVV10": 0.68, "RPBE": 0.33, "PBEsol": 0.71}, "in_r²SCAN+rVV10": {"each_atom's_nearest_in_the_slab_ang": ["H 2.35, H 2.35, H 2.37"], "heights_over_the_clean_slab's_highest_atom_but_H_ang": [2.8], "largest_move_of_a_slab_atom_but_H_ang": 0.04, "bader_charge_e": -0.28, "atoms'_Hirshfeld_moments_muB": [0.0], "moment_of_the_cell_muB": 0.0, "work_function_eV": 3.9}}, "free_atom's_unpaired_electrons": {"r²SCAN+rVV10": 1.0, "RPBE": 1.0, "PBEsol": 1.0}, "bulk_metal_cohesive_energy_eV": {"r²SCAN+rVV10": 3.17, "RPBE": 2.02, "PBEsol": 3.09}, "clean_slab_in_r²SCAN+rVV10": {"work_function_eV": 2.51}, "notes_on_the_results": {"doubts": ["The lone adatom is only metastable. A separate search found one that stretches or opens a bond of the surface, and is more strongly bound by 0.70 eV in r²SCAN+rVV10 (51% of its binding) and 0.22 eV in RPBE (40% of its binding)."]}, "run_times": ["relaxations with a learned potential, and not DFT, 5 runs (121 to 122 atoms): 1 to 9 s each on one shared H100.", "search for a cluster's structures on the learned potential PET-MAD-S v1.6.0, 2 runs (121 to 122 atoms): 118 to 354 s each on 8 vCPUs (Intel Xeon).", "search for a cluster's structures on the learned potential PET-OMat-S v1.0.0, 2 runs (121 to 122 atoms): 107 to 254 s each on 8 vCPUs (Intel Xeon).", "r²SCAN+rVV10 points of a first look at a cluster (first steps chosen on PET-MAD-S v1.6.0, corrected to them), in the DFT code, 7 runs (121 to 122 atoms): 126 to 204 s each on 8 vCPUs (AMD EPYC 9755).", "r²SCAN+rVV10 points of a first look at a cluster (first steps chosen on PET-OMat-S v1.0.0, corrected to them), in the DFT code, 12 runs (121 to 122 atoms): 131 to 347 s each on 8 vCPUs (AMD EPYC 9755).", "r²SCAN+rVV10 points of a first look at a cluster, in the DFT code, 4 runs (121 to 122 atoms): 111 to 197 s each on 8 vCPUs (AMD EPYC 9755).", "r²SCAN+rVV10 points that relax a cluster (first steps chosen on PET-OMat-S v1.0.0, corrected to them), in the DFT code, 3 runs (122 atoms): 482 to 568 s each on 8 vCPUs (AMD EPYC 9755, Intel Xeon).", "r²SCAN+rVV10 points that relax a cluster, with the search for lower states (first steps chosen on PET-OMat-S v1.0.0, corrected to them), in the DFT code, 2 runs (122 atoms): 823 to 872 s each on 32 vCPUs (AMD EPYC 9755, Intel Xeon).", "r²SCAN+rVV10 points that relax a cluster, with the search for lower states, in the DFT code, 4 runs (121 to 122 atoms): 595 to 1,104 s each on 32 vCPUs (AMD EPYC, AMD EPYC 9755, Intel Xeon).", "RPBE points that relax a cluster, with the search for lower states (first steps chosen on PET-OMat-S v1.0.0, corrected to them), in the DFT code, 2 runs (122 atoms): 644 to 884 s each on 32 vCPUs (AMD EPYC 9755).", "PBEsol points that relax a cluster, with the search for lower states (first steps chosen on PET-OMat-S v1.0.0, corrected to them), in the DFT code, 2 runs (122 atoms): 441 to 446 s each on 32 vCPUs (AMD EPYC 9755, Intel Xeon).", "r²SCAN+rVV10 single points of a cluster lifted off its slab, with the search for lower states, in the DFT code, 2 runs (2 atoms): 49 to 58 s each on 8 vCPUs (AMD EPYC 9755).", "r²SCAN+rVV10 relaxation of a clean slab (120 atoms): 692 s on 16 vCPUs (AMD EPYC).", "test of whether clusters break a slab's bonds, on the learned potential PET-MAD-S v1.6.0 (124 atoms): 106 s on 4 vCPUs (Intel Xeon).", "test of whether clusters break a slab's bonds, on the learned potential PET-OMat-S v1.0.0 (124 atoms): 80 s on 4 vCPUs (Intel Xeon).", "drawing of a cluster's random starts, 14 runs (121 to 126 atoms): 3 to 5 s each on 4 vCPUs (AMD EPYC, Intel Xeon).", "r²SCAN+rVV10 points that relax a cluster, with the search for lower states (first steps chosen on PET-MAD-S v1.6.0, corrected to them), in the DFT code, 2 runs (121 atoms): 596 to 1,481 s each on 32 vCPUs (AMD EPYC, Intel Xeon).", "RPBE relaxation of a clean slab, 2 runs (120 atoms): 38 to 334 s each on 16 vCPUs (AMD EPYC).", "RPBE points that relax a cluster, with the search for lower states (first steps chosen on PET-MAD-S v1.6.0, corrected to them), in the DFT code, 2 runs (121 atoms): 376 to 607 s each on 32 vCPUs (AMD EPYC, AMD EPYC 9755).", "PBEsol relaxation of a clean slab, 2 runs (120 atoms): 32 to 488 s each on 16 vCPUs (AMD EPYC).", "PBEsol points that relax a cluster, with the search for lower states (first steps chosen on PET-MAD-S v1.6.0, corrected to them), in the DFT code, 2 runs (121 atoms): 223 to 274 s each on 32 vCPUs (AMD EPYC, Intel Xeon).", "r²SCAN+rVV10 points of a first look at a cluster, in the DFT code, 2 runs (121 atoms): 139 to 196 s each on 16 vCPUs (AMD EPYC, Intel Xeon).", "r²SCAN+rVV10 points of a first look at a cluster (first steps chosen on PET-MAD-S v1.6.0, corrected to them), in the DFT code, 4 runs (121 atoms): 149 to 304 s each on 16 vCPUs (AMD EPYC, Intel Xeon).", "r²SCAN+rVV10 points of a first look at a cluster (first steps chosen on PET-OMat-S v1.0.0, corrected to them), in the DFT code, 2 runs (121 atoms): 226 to 321 s each on 16 vCPUs (Intel Xeon).", "r²SCAN+rVV10 single point of a clean slab, with the search for lower states, in the DFT code (120 atoms): 628 s on 16 vCPUs (AMD EPYC).", "r²SCAN+rVV10 states of a free atom in the DFT code (1 atoms): 38 s on 8 vCPUs (AMD EPYC).", "r²SCAN+rVV10 relaxation of a bulk metal in the DFT code (1 atoms): 9 s on 8 vCPUs (AMD EPYC).", "RPBE single point of a clean slab, with the search for lower states, in the DFT code (120 atoms): 284 s on 16 vCPUs (AMD EPYC).", "RPBE states of a free atom in the DFT code (1 atoms): 11 s on 8 vCPUs (AMD EPYC).", "RPBE relaxation of a bulk metal in the DFT code (1 atoms): 8 s on 8 vCPUs (AMD EPYC).", "PBEsol single point of a clean slab, with the search for lower states, in the DFT code (120 atoms): 279 s on 16 vCPUs (AMD EPYC).", "PBEsol states of a free atom in the DFT code (1 atoms): 12 s on 8 vCPUs (AMD EPYC).", "PBEsol relaxation of a bulk metal in the DFT code (1 atoms): 8 s on 8 vCPUs (AMD EPYC)."]}